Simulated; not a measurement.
{"formula": "Ba5Pd2Sb", "space_group": "I4/mcm", "property": "Bader charges", "method": {"name": "r²SCAN, with Bader's analysis of the density", "program": "our DFT code", "known_error": "In our tests on over 100 crystals, our DFT code's and VASP's mean charges of an element differed by 0.01 e in the median, and by about 0.3 e at most, in perchlorates, where our DFT code's match a calculation with all the electrons."}, "notes": ["A Bader charge is not an oxidation state: in a salt it's usually smaller, and in an alloy it also counts how the atoms share the space.", "Our own script averages the atoms' charges, and gives any maximum of the density on a bond between two like atoms of a non-metal or metalloid to those atoms.", "Electrons between the atoms, as in an electride, count as an atom's unless the density has a maximum there.", "The values leave out spin–orbit coupling."], "caution": "The crystal's structure or ground state is in some doubt; see the notes after the results.", "values": {"mean_charges_e": {"Ba": 1.02, "Pd": -1.54, "Sb": -1.96}, "mean_basin_volumes_Å3": {"Ba": 33.3, "Pd": 37.4, "Sb": 56.2}, "electrons_outside_the_atoms_per_formula_unit": 0.05}, "structure": {"cell": {"a": 8.789, "c": 15.452}, "sites": [["Ba", "4c", 0, 0, 0], ["Ba", "16l", 0.1669, 0.6669, 0.1384], ["Pd", "8h", 0.3785, 0.8785, 0], ["Sb", "4a", 0, 0, 0.25]], "relaxed_in": "r²SCAN", "starting_structure": "a guess, made by putting other elements into another crystal's structure, and relaxing or resizing it with learned potentials"}, "ground_state": {"method": "r²SCAN", "program": "our DFT code", "energy_above_hull_meV_per_atom": 37, "magnetic_order": "ferromagnetic", "kind_of_order_is_decided_in_this_method": false}, "notes_on_the_results": {"notes": ["The density has maxima away from the nuclei, whose 0.05 electrons per formula unit belong to no atom.", "The remaining notes are on the crystal's structure and ground state.", "The magnetic order is undecided, since a rougher run with opposed spins, which are slight within the atomic spheres, ended near or below parallel spins and wasn't followed up. DFT often gives a metal weak moments that the real one lacks, so this one's may not be real."]}, "run_times": {"this_property": ["Our DFT code, r²SCAN single point with Bader charges (16 atoms, 144 k-points, spin-polarised): 58 s on 16 vCPUs (AMD EPYC)."]}}